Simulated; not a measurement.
{"series": "Thermal ALD from TiCl4 and AlH(CH3)2", "what_changes": "the film or its face", "about": "These values are gathered from the members' own records, and the series may have further members that aren't given here. A pair of members is compared in the methods that have both. The methods disagree on it if two put it in opposite orders, each by more than any stated margin, and it's otherwise too close to tell if one is within that margin. Signs are counted likewise. A percentage is null where the mean size is within the margin. Agreement between methods doesn't show that they're right.", "quantities": [{"quantity": "the width of the film's window of self-limited growth up to 400 °C, in K (25 for each temperature in it)", "methods_and_checks": ["Our own mean-field simulations of thermal ALD on one face of the film, every 25 °C from 50 to 650 °C, with rate constants from plane-wave DFT: rev-vdW-DF2's structures and vibrations, and each functional's single points. Doses are 10 Pa of the precursor for 2 s and 100 Pa of each co-reactant for 10 s. optB88-vdW is close kin to rev-vdW-DF2, and RPBE has no dispersion, which can give a molecule a false barrier to landing. The model has only the film's own surface and buries free carbon only where a quantity says so, so it can miss the decomposition that ends a real window. It assumes that by-products never return, so that an uphill cycle can run, that a dose of Si or B limits itself, and that just one layer of a compound film can react in a cycle, and mixes freely. It also assumes that H and a co-reactant's own species don't crowd the precursor's, though in DFT's layers they do. Many windows rest on that, so a note gives rev-vdW-DF2's value with shared crowding where it differs. Each cycle has its own list of steps, whose choice can change a carbon-bearing precursor's growth hundreds of times, and decide whether there is any. A full layer can jam, since a step's products need their whole size in it, which can give a false lack of growth. Growth can be very sensitive to those sizes: making one residue 7% smaller cut one cycle's a hundredfold, and giving fragments that differ only in H their own sizes, in place of one, moved some onsets by over 200 K, in several functionals alike. Growth counts as the film's where it's near its composition, the precursor doesn't go on depositing with its residues, and no one foreign solid stays favoured, with over one atom a nm² of its foreign elements on the face, through all the doses (in unlimited growth, the precursor's) of the last cycle, or of most of the last ones where they swing. One usually is after some dose, so a real film may be impure. Growth doesn't count as self-limited where a longer dose of the precursor, or of a co-reactant with Al or Zn, was found to raise the deposit steeply, to several layers. All four functionals put every checked deposition from a halide, a carbonyl or RuO4 too far uphill, by about half of its enthalpy's mean size, so a lack of growth, or etching, may be false even where they agree. This model missed our pass mark against published processes (70% of each outcome right, and temperatures within 50 K, better than guessing their median and 75% in order). So did an earlier version, whose cases guided its changes. It ran at its own doses, on flat faces, and is fitted to no case, but wasn't built blind to any. Growth counted, self-limited or not, at any temperature that the paper tried, unless one foreign solid stayed favoured. The figures are rev-vdW-DF2's. Its new cases are too few for a pass. Of 6 processes that grew the metal, it grew it in 3, but all of those are just old cases with one more dose. In 6 that grew an oxide or a nitride, it grew no metal, but nothing else either. For 7 precursors, its temperatures of decomposition were a mean 219 K from the published ones (42% of the absolute temperature; +162 K with its sign), or 120 K (23%; +40 K) if their carbon can become graphite, against 85 K for guessing their median. Many of the published ones are only upper bounds, and one is disputed. On the old cases, which are no test of the changes, it grew the metal in 19 of the 24 that did (RPBE in 4, and rev-vdW-DF2 in 2 if every adsorbate crowds every other), and wrongly in 3 of the 11 that didn't. It was off by 78 K (16%; +58 K) in 18 lowest reported temperatures of growth, against 47 K for guessing, and by 267 K (50%; +255 K) in 8 of decomposition, or 126 K (24%; +37 K) with graphite, against 86 K. Temperatures outside 50 to 650 °C count as those ends, and without graphite 9 of the 15 precursors didn't decompose below 650 °C. Most of the processes that grew the metal burn the ligands of Ru, Rh or Ir, and none confirms the model's growth from a chloride, or of a silicide or an aluminide. The model also missed our pass mark on published processes for Co, Cu, Ni, Pt, W and four nitrides, with no silicide or aluminide among them. They were listed beforehand, but the model was then changed after runs on closely related cycles, and a few weren't calculated. In rev-vdW-DF2 it grew the metal in 13 of 15 that did (7 if every adsorbate crowds every other, and 4 in RPBE), though two of those were only a Cu precursor's own decomposition. The count stayed at 13 until more of nitrogen's steps were added, which made it 14, but that came after these results had been seen, so the gain is no test. It grew the metal in just 2 of 12 more that had been set aside as poorer tests. It grew a conducting nitride in 2 of 10 that did, and only from 450 °C. Of 28 that gave an oxide, another nitride or nothing, it wrongly grew the conductor in 11 (4 with that crowding), and nothing in 14. With O₂ or O₃ as the only co-reactant, all 12 processes of Co, Cu, Ni and W really gave oxides, but it gave the metal in 7. It was off by a mean 122 K (23% of the absolute temperature; +89 K with its sign) in 11 lowest reported temperatures of growth, most of all on the nitrides, against 79 K for guessing their median. In 11 temperatures of decomposition, many only bounds and none on Cu or Ni, it was off by 264 K (51%; +264 K), or 135 K (26%; +84 K) with graphite, against 66 K. Those figures count as 650 °C the 2 that didn't grow below that, and the 7 that didn't decompose (1 with graphite)."], "members": [{"member": "Al₃Ti(110)", "note": "TiCl3 leaves as fast as its vapour pressure in the model allows at 175 to 225 °C in rev-vdW-DF2; 200 to 275 °C in r²SCAN+rVV10; 225 to 300 °C in optB88-vdW. That rate is an upper bound, and the pressure can be several powers of ten off, so any etching, onset or end of growth there is unsure. In rev-vdW-DF2 at 200 to 350 °C a dose converts or removes nearly all of the main solid in the one layer within reach, so with a deeper reach it might go on. Near or below the simulated amounts of C*, DFT's layers rebuild the face or react, so their saturation is unsure, and a real face may go on reacting.", "rev-vdW-DF2": 0.0, "r²SCAN+rVV10": 0.0, "optB88-vdW": 0.0, "RPBE": 0.0}, {"member": "γ-TiAl(110)", "note": "TiCl3 leaves as fast as its vapour pressure in the model allows at 175 to 225 °C in rev-vdW-DF2; 200 to 300 °C in r²SCAN+rVV10; 225 to 300 °C in optB88-vdW. That rate is an upper bound, and the pressure can be several powers of ten off, so any etching, onset or end of growth there is unsure. In rev-vdW-DF2 at 200 to 375 °C a dose converts or removes nearly all of the main solid in the one layer within reach, so with a deeper reach it might go on. Near or below the simulated amounts of C* and Cl*, DFT's layers rebuild the face or react, so their saturation is unsure, and a real face may go on reacting.", "rev-vdW-DF2": 0.0, "r²SCAN+rVV10": 0.0, "optB88-vdW": 0.0, "RPBE": 0.0}], "agreement": {"margin": 25.0, "all methods but RPBE": {"on_each_member's_sign": {"agree": 0, "disagree": 0, "too_close_to_tell": 2}, "on_each_pair's_order": {"agree": 0, "disagree": 0, "too_close_to_tell": 1}}, "all methods": {"on_each_member's_sign": {"agree": 0, "disagree": 0, "too_close_to_tell": 2}, "on_each_pair's_order": {"agree": 0, "disagree": 0, "too_close_to_tell": 1}}, "r²SCAN+rVV10 against rev-vdW-DF2": {"on_each_member's_sign": {"agree": 0, "disagree": 0, "too_close_to_tell": 2}, "on_each_pair's_order": {"agree": 0, "disagree": 0, "too_close_to_tell": 1}, "mean_difference": 0.0, "mean_absolute_difference_as_percent_of_the_mean_size": null, "mean_absolute_difference_in_changes_between_members_as_percent_of_their_mean_size": null}, "optB88-vdW against rev-vdW-DF2": {"on_each_member's_sign": {"agree": 0, "disagree": 0, "too_close_to_tell": 2}, "on_each_pair's_order": {"agree": 0, "disagree": 0, "too_close_to_tell": 1}, "mean_difference": 0.0, "mean_absolute_difference_as_percent_of_the_mean_size": null, "mean_absolute_difference_in_changes_between_members_as_percent_of_their_mean_size": null}, "RPBE against rev-vdW-DF2": {"on_each_member's_sign": {"agree": 0, "disagree": 0, "too_close_to_tell": 2}, "on_each_pair's_order": {"agree": 0, "disagree": 0, "too_close_to_tell": 1}, "mean_difference": 0.0, "mean_absolute_difference_as_percent_of_the_mean_size": null, "mean_absolute_difference_in_changes_between_members_as_percent_of_their_mean_size": null}}}]}